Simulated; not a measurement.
{"property": "how strain changes a point defect's energies", "host": "rhombohedral LaAlO3", "formula": "LaAlO3", "defect": "Mn on a site of Al", "symbol": "Mn_Al", "method": "Plane-wave PAW DFT, in a supercell of 160 sites with one k-point away from Γ, Gaussian smearing of 0.01 eV and no symmetry, at 0 K and without vibrations, dispersion or spin–orbit coupling. Each charge starts from its own lowest site, structure and spin, which a search of many sites, rebonded shapes and random moves had found in r²SCAN and HSE06, without strain. HSE06 relaxed the atoms to 0.005 eV/Å without strain, and to 0.01 at each strain of the series. DD-r²SCAN and r²SCAN each moved the atoms again, without strain. Each method has its own lattice and elastic constants, and its cutoff's middle is 510 eV in HSE06, 570 eV in DD-r²SCAN and 570 eV in r²SCAN. DD-r²SCAN is a dielectric-dependent global hybrid on r²SCAN, whose 22.6% of exact exchange is the inverse of r²SCAN's optical permittivity. Each relaxed cell was searched for lower electronic states, with an open shell's net spin held. A strained one starts from the unstrained structure and magnetic order, so another form may come lower under strain. Dipoles come from the stress less the perfect supercell's, averaged over the defect's own symmetry. Charged formation energies have Kumagai and Oba's correction, with r²SCAN's static permittivity and its slope in the strain. Their dipoles take the band edge's own slope, in place of the program's estimated offset.", "known_error": "Against measurements, and as a share of their mean size, HSE06 missed the volumes of 12 dopants in Si, Ge, GaAs and diamond by 20% on average, the pressure shifts of 16 levels in Si, Ge, GaAs and InP by 19%, and the traceless dipoles of 6 defects in Si and diamond by 26%, with every clear sign right. Most of those levels' shifts are largely the band's own. No other host was checked, and so no oxide or nitride.", "definitions": "Strain and stress are positive in tension. The conventional cell's a lies along x and its b in the plane of x and y, and tensors are listed as xx, yy, zz, yz, xz and xy. The elastic dipole is minus the formation energy's slope in the strain, with the atoms' chemical potentials fixed. The relaxation volume is that energy's slope in the pressure, where 1 Å³ is 6.24 meV/GPa. It's the crystal's change of volume at a fixed number of sites. An atom's listed neighbours are only its nearest, and may leave out bonds that are over about a tenth longer. A charged defect's values depend on where its electrons go, and have the Fermi level tied to the valence band's top unless they name the conduction band. Where a strain splits either edge, dipoles and slopes take its mean, while the series takes the highest valence state and the lowest conduction one. Under biaxial strain the crystal is a film on the named plane with a free face, and under uniaxial stress a bar along the named direction with free sides, both by linear elasticity. Slopes are for the printed orientation under each equivalent plane or direction. The series takes at each sign the one that lowers the energy most, as if the defect could turn. Each charge is oriented and turned by itself, so the difference of two charges' printed slopes needn't be a level's. The values hold only for the printed form and its copies under the host's symmetry. Any form on an unlike site or along an unlike bond wasn't strained, though it can lie close in energy and have slopes of the other sign.", "notes": ["This host's stress is far from linear in a strain of 1%, so its elastic constants, and the volumes and slopes that rest on them, are rough.", "All the methods share a supercell and k-point that needn't have the host's symmetry. Where an unpaired electron has nearly equal orbitals to choose from, that can pick one or turn the dipole.", "In HSE06 a first series tipped the charge 0 into a form that is 0.01 eV lower even without strain, and all its values are for that form.", "The series has no value for the charge 0 at a biaxial strain of -2% and a biaxial strain of -1%, since the whole supercell distorted, so the strained host may not be stable around it.", "The series has no value for the charge -1 at a biaxial strain of -2% and a biaxial strain of -1%, since the whole supercell distorted, so the strained host may not be stable around it."], "host_crystal": {"space_group": "R-3c", "a_b_c_Å": {"HSE06": [5.359, 5.359, 13.07], "DD-r²SCAN": [5.341, 5.341, 13.046], "r²SCAN": [5.369, 5.369, 13.111]}, "volume_per_atom_Å3": {"HSE06": 10.83, "DD-r²SCAN": 10.74, "r²SCAN": 10.91}, "bulk_modulus_GPa": {"HSE06": 200, "DD-r²SCAN": 211, "r²SCAN": 200}, "elastic_constants_in_HSE06_GPa": {"C11": 333, "C12": 166, "C13": 95, "C14": 47, "C24": -47, "C33": 425, "C44": 115, "C56": 47, "C66": 83}, "band_gap_eV": {"HSE06": 5.46, "DD-r²SCAN": 6.22, "r²SCAN": 4.39}, "gap_under_pressure_meV_per_GPa": {"HSE06": -9.1, "DD-r²SCAN": -8.3, "r²SCAN": -5.9}, "dipole_to_add_per_unit_charge_for_the_conduction_band_in_HSE06_eV": [-3.9, -3.9, 2.6, 0.0, 0.0, 0.0]}, "states": [{"charge": 1, "net_spin_μB": 3, "structure_in_HSE06": {"point_group_within_0.04_Å": "-3", "in_words": "One Mn has 6 O at 1.88 Å, and lies on a site of Al, which in the perfect crystal has 6 neighbours at a mean 1.90 Å. The largest moments, in μB, are 2.72 on Mn.", "nearest_atoms_Å": ["Mn 0.00 0.00 0.00", "O -0.21 -1.53 -1.08", "O 1.22 -0.94 1.08", "O 0.21 1.53 1.08", "O -1.22 0.94 -1.08", "O -1.43 -0.58 1.08", "O 1.43 0.58 -1.08"]}, "Bader_charges_and_volumes_in_HSE06": "Mn +2.05 e and 6.2 Å³; the perfect host's Al +2.59 e and 3.1 Å³; the perfect host's La +2.19 e and 16.3 Å³; the perfect host's O -1.59 e and 11.6 Å³", "elastic_dipole_eV": {"HSE06": [1.3, 1.3, 0.7, 0.0, 0.0, 0.0], "DD-r²SCAN": [1.3, 1.3, 0.9, 0.0, 0.0, 0.0], "r²SCAN": [1.5, 1.5, 1.0, 0.0, 0.0, 0.0]}, "relaxation_volume_Å3": {"HSE06": 0.9, "DD-r²SCAN": 0.9, "r²SCAN": 1.1}, "relaxation_volume_with_the_Fermi_level_at_the_conduction_band_Å3": {"HSE06": -0.6, "DD-r²SCAN": -0.5, "r²SCAN": 0.1}, "slopes_of_the_formation_energy": {"meV_per_%_of_biaxial_strain": {"(0 0 1)": {"HSE06": -22, "DD-r²SCAN": -22, "r²SCAN": -26}}, "meV_per_%_of_strain_under_uniaxial_stress": {"[1 0 0], [1 1 0], [0 1 0]": {"HSE06": -5, "DD-r²SCAN": -5, "r²SCAN": -6}}}}, {"charge": 0, "net_spin_μB": 4, "structure_in_HSE06": {"point_group_within_0.04_Å": "-1", "in_words": "One Mn has 6 O at 1.92 to 2.05 Å, and lies on a site of Al, which in the perfect crystal has 6 neighbours at a mean 1.90 Å. The largest moments, in μB, are 3.52 on Mn.", "nearest_atoms_Å": ["Mn 0.00 0.00 0.00", "O 1.27 -0.96 1.06", "O -1.27 0.96 -1.06", "O -1.42 -0.58 1.15", "O 1.42 0.58 -1.15", "O -0.27 -1.67 -1.16", "O 0.27 1.67 1.16"]}, "Bader_charges_and_volumes_in_HSE06": "Mn +1.86 e and 6.9 Å³", "elastic_dipole_eV": {"HSE06": [8.0, 7.6, 7.5, 2.6, 0.9, 0.8], "DD-r²SCAN": [8.3, 8.3, 7.9, 2.8, 0.8, 0.7], "r²SCAN": [7.9, 7.6, 7.5, 2.6, 0.8, 0.8]}, "relaxation_volume_Å3": {"HSE06": 6.2, "DD-r²SCAN": 6.2, "r²SCAN": 6.2}, "slopes_of_the_formation_energy": {"meV_per_%_of_biaxial_strain": {"(0 0 1)": {"HSE06": -123, "DD-r²SCAN": -131, "r²SCAN": -122}}, "meV_per_%_of_strain_under_uniaxial_stress": {"[1 0 0]": {"HSE06": -14, "DD-r²SCAN": -14, "r²SCAN": -13}, "[1 1 0]": {"HSE06": -39, "DD-r²SCAN": -44, "r²SCAN": -40}, "[0 1 0]": {"HSE06": -28, "DD-r²SCAN": -34, "r²SCAN": -29}}}}, {"charge": -1, "net_spin_μB": 5, "structure_in_HSE06": {"point_group_within_0.04_Å": "-3", "in_words": "One Mn has 6 O at 2.05 Å, and lies on a site of Al, which in the perfect crystal has 6 neighbours at a mean 1.90 Å. The largest moments, in μB, are 4.35 on Mn.", "nearest_atoms_Å": ["Mn 0.00 0.00 0.00", "O -0.27 -1.67 -1.17", "O 1.31 -1.06 1.17", "O 0.27 1.67 1.17", "O -1.31 1.06 -1.17", "O -1.58 -0.60 1.16", "O 1.58 0.60 -1.16"]}, "Bader_charges_and_volumes_in_HSE06": "Mn +1.50 e and 8.0 Å³", "elastic_dipole_eV": {"HSE06": [17.8, 17.8, 15.3, 0.0, 0.0, 0.0], "DD-r²SCAN": [18.6, 18.6, 16.0, 0.0, 0.0, 0.0], "r²SCAN": [17.0, 17.0, 14.7, 0.0, 0.0, 0.0]}, "relaxation_volume_Å3": {"HSE06": 13.6, "DD-r²SCAN": 13.5, "r²SCAN": 13.0}, "relaxation_volume_with_the_Fermi_level_at_the_conduction_band_Å3": {"HSE06": 15.1, "DD-r²SCAN": 14.8, "r²SCAN": 14.0}, "slopes_of_the_formation_energy": {"meV_per_%_of_biaxial_strain": {"(0 0 1)": {"HSE06": -288, "DD-r²SCAN": -301, "r²SCAN": -275}}, "meV_per_%_of_strain_under_uniaxial_stress": {"[1 0 0], [1 1 0], [0 1 0]": {"HSE06": -63, "DD-r²SCAN": -71, "r²SCAN": -62}}}}], "levels": [{"transition": "(+1/0)", "above_the_valence_band_eV": {"HSE06": 2.59, "DD-r²SCAN": 2.99, "r²SCAN": 2.41}, "growth_of_its_distance_from_the_valence_band_meV_per_GPa": {"HSE06": 33, "DD-r²SCAN": 33, "r²SCAN": 32}, "growth_of_its_distance_from_the_conduction_band_meV_per_GPa": {"HSE06": -42, "DD-r²SCAN": -41, "r²SCAN": -38}}, {"transition": "(0/-1)", "above_the_valence_band_eV": {"HSE06": 3.58, "DD-r²SCAN": 4.01, "r²SCAN": 3.1}, "growth_of_its_distance_from_the_valence_band_meV_per_GPa": {"HSE06": 47, "DD-r²SCAN": 45, "r²SCAN": 43}, "growth_of_its_distance_from_the_conduction_band_meV_per_GPa": {"HSE06": -56, "DD-r²SCAN": -54, "r²SCAN": -49}}], "agreement_of_the_methods": "Each of the defect's volumes and slopes has 3 methods. Of the 15 that aren't close to zero, they agree on every sign, and their range is a median 8% of the largest size. They agree on the order of the charges' volumes.", "series_in_HSE06": {"hydrostatic_pressure": {"volume_change_%": [-1.5, 0.0, 1.5], "pressure_GPa": [3.1, 0.0, -2.89], "band_gap_eV": [5.426, 5.456, 5.486], "charge_+1": {"change_in_formation_energy_meV": [17, 0, -16], "the_same_at_the_conduction_band_meV": [-13, 0, 14], "mean_distance_from_Mn_to_its_6_nearest_O_Å": [1.87, 1.879, 1.888]}, "charge_0": {"change_in_formation_energy_meV": [118, 0, -114], "mean_distance_from_Mn_to_its_6_nearest_O_Å": [1.952, 1.963, 1.974]}, "charge_-1": {"change_in_formation_energy_meV": [258, 0, -251], "mean_distance_from_Mn_to_its_6_nearest_O_Å": [2.038, 2.053, 2.067]}, "(+1/0)_above_the_valence_band_eV": [2.69, 2.589, 2.492], "(0/-1)_above_the_valence_band_eV": [3.718, 3.578, 3.44]}, "biaxial_strain_on_(0 0 1)": {"strain_%": [-2.0, -1.0, 0.0, 1.0, 2.0], "stress_GPa": [-9.81, -4.72, 0.0, 4.4, 8.5], "volume_change_per_unit_strain": 1.55, "band_gap_eV": [5.244, 5.36, 5.456, 5.516, 5.526], "rise_of_the_valence_top_beyond_its_mean_slope_meV": [13, 3, 0, 23, 87], "charge_+1": {"change_in_formation_energy_meV": [58, 25, 0, 0, 38], "the_same_at_the_conduction_band_meV": [-154, -71, 0, 59, 108], "mean_distance_from_Mn_to_its_6_nearest_O_Å": [1.861, 1.869, 1.879, 1.889, 1.899]}, "charge_0": {"change_in_formation_energy_meV": [null, null, 0, -131, -265], "mean_distance_from_Mn_to_its_6_nearest_O_Å": [null, null, 1.963, 1.976, 1.989]}, "charge_-1": {"change_in_formation_energy_meV": [null, null, 0, -313, -670], "mean_distance_from_Mn_to_its_6_nearest_O_Å": [null, null, 2.053, 2.069, 2.087]}, "(+1/0)_above_the_valence_band_eV": [null, null, 2.589, 2.459, 2.286], "(0/-1)_above_the_valence_band_eV": [null, null, 3.578, 3.396, 3.173]}, "uniaxial_stress_along_[1 0 0]_unless_another_is_named": {"strain_%": [-1.0, 0.0, 1.0], "stress_GPa": [-2.82, 0.0, 3.0], "volume_change_per_unit_strain": 0.34, "band_gap_eV": [4.99, 5.456, 5.163], "rise_of_the_valence_top_beyond_its_mean_slope_meV": [78, 0, 32], "charge_+1": {"change_in_formation_energy_meV": [80, 0, 26], "the_same_at_the_conduction_band_meV": [-386, 0, -268], "mean_distance_from_Mn_to_its_6_nearest_O_Å": [1.877, 1.879, 1.882]}, "charge_0": {"direction": ["[1 0 0]", null, "[1 1 0]"], "change_in_formation_energy_meV": [-12, 0, -54], "mean_distance_from_Mn_to_its_6_nearest_O_Å": [1.961, 1.963, 1.966]}, "charge_-1": {"change_in_formation_energy_meV": [-27, 0, -105], "mean_distance_from_Mn_to_its_6_nearest_O_Å": [2.049, 2.053, 2.057]}, "(+1/0)_above_the_valence_band_eV": [2.497, 2.589, 2.509], "(0/-1)_above_the_valence_band_eV": [3.563, 3.578, 3.527]}}, "run_times": ["HSE06 relaxation and search for lower states of the perfect supercell, in the DFT code (160 atoms): 37 s on one H200.", "HSE06 relaxation and search for lower states, in the DFT code, 4 runs (160 atoms): 34 to 52 s each on one H100.", "HSE06 relaxations and searches for lower states under strain of the perfect supercell, in the DFT code, 5 runs (160 atoms): 50 to 96 s each on one H200.", "HSE06 relaxations and searches for lower states under strain, in the DFT code, 4 runs (160 atoms): 202 to 342 s each on one H100.", "DD-r²SCAN relaxation and search for lower states of the perfect supercell, in the DFT code (160 atoms): 49 s on one H200.", "DD-r²SCAN relaxation and search for lower states, in the DFT code, 3 runs (160 atoms): 40 to 51 s each on one H100.", "r²SCAN relaxation and search for lower states of the perfect supercell, in the DFT code (160 atoms): 339 s on 8 vCPUs (AMD EPYC).", "r²SCAN relaxation and search for lower states, in the DFT code, 3 runs (160 atoms): 376 to 714 s each on 8 vCPUs (AMD EPYC 9755, Intel Xeon)."]}